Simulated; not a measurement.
{"series": "Reactions of Ni(CO)3 in the gas: oxidative addition", "what_changes": "the other molecule", "about": "These values are gathered from the members' own records, and the series may have further members that aren't given here. A pair of members is compared in the methods that have both. The methods disagree on it if two put it in opposite orders, each by more than any stated margin, and it's otherwise too close to tell if one is within that margin. Signs are counted likewise. A percentage is null where the mean size is within the margin. Agreement between methods doesn't show that they're right.", "quantities": [{"quantity": "the reaction's enthalpy at 298 K, in kJ/mol", "methods_and_checks": ["Single points in def2-TZVPD in PySCF, on ωB97X-D3(BJ) structures (or in a few cases ωB97X-V's) that the learned potential OrbMol-v2 proposed, with harmonic thermal terms. Each is one reaction of free molecules in the gas, which was listed by rule, and the pair may react faster in another way. Against measurements on small molecules, ωB97M-V missed three of our five marks. Its reaction enthalpies are off by 7 kJ/mol on average (8%) in 27 cases with no transition metal, which passed, and by 20 (24%) in 14 with one, which missed. Its 16 rates of abstraction are off threefold on average, which passed. Its 12 other rates are off twentyfold, and their changes between like cases by 106%, which missed. The worst are its only two of transition metals: Ti(NMe2)4 with NH3 is ten million times too slow, for no known reason, and Fe(CO)4 with H2, which changes spin, 20,000 times too fast. Its 20 activation energies are off by 7 kJ/mol (42%), which missed. In that order CCSD(T), which lacks that Ti case, is off by 6%, 16%, elevenfold, eightfold and 21%. Four more cases have no calculated rate. Nearly all the rates are of silanes and germanes, and none is of Mo, W, Ru, Rh or Ir, nor of an exchange between centres, a silylation, an addition to an oxo or a transfer of O."], "members": [{"note": "Its own record has doubts.", "ωB97M-V": -7.4, "PW6B95-D3(BJ)": -4.8, "PBE0-D3(BJ)": -6.9, "r²SCAN-D4": -21.9}, {"note": "Its own record has doubts.", "ωB97M-V": 118.7, "PW6B95-D3(BJ)": 132.2, "PBE0-D3(BJ)": 132.7, "r²SCAN-D4": 111.4}, {"note": "Its own record has doubts.", "ωB97M-V": 133.0, "PW6B95-D3(BJ)": 145.0, "PBE0-D3(BJ)": 133.3, "r²SCAN-D4": 115.5}, {"ωB97M-V": -195.6, "PW6B95-D3(BJ)": -177.6, "PBE0-D3(BJ)": -163.0, "r²SCAN-D4": -112.4}, {"note": "Its own record has doubts.", "ωB97M-V": 15.3, "PW6B95-D3(BJ)": 20.9, "PBE0-D3(BJ)": 6.2, "r²SCAN-D4": -10.5}, {"note": "Its own record has doubts.", "ωB97M-V": 57.7, "PW6B95-D3(BJ)": 72.2, "PBE0-D3(BJ)": 58.3, "r²SCAN-D4": 45.4}, {"note": "Its own record has doubts.", "ωB97M-V": 128.0, "PW6B95-D3(BJ)": 141.4, "PBE0-D3(BJ)": 143.2, "r²SCAN-D4": 124.7}, {"note": "Its own record has doubts.", "ωB97M-V": 43.1, "PW6B95-D3(BJ)": 50.7, "PBE0-D3(BJ)": 43.8, "r²SCAN-D4": 32.2}, {"note": "Its own record has doubts.", "ωB97M-V": -7.5, "PW6B95-D3(BJ)": 2.9, "PBE0-D3(BJ)": 0.8, "r²SCAN-D4": -5.0}, {"note": "Its own record has doubts.", "ωB97M-V": 14.6, "PW6B95-D3(BJ)": 26.9, "PBE0-D3(BJ)": 26.7, "r²SCAN-D4": 19.7}, {"note": "Its own record has doubts.", "ωB97M-V": 82.6, "PW6B95-D3(BJ)": 98.3, "PBE0-D3(BJ)": 105.1, "r²SCAN-D4": 89.3}, {"note": "Its own record has doubts.", "ωB97M-V": -23.0, "PW6B95-D3(BJ)": -16.2, "PBE0-D3(BJ)": -21.0, "r²SCAN-D4": -26.6}, {"note": "Its own record has doubts.", "ωB97M-V": 47.8, "PW6B95-D3(BJ)": 56.8, "PBE0-D3(BJ)": 64.4, "r²SCAN-D4": 39.5}, {"note": "Its own record has doubts.", "ωB97M-V": 144.5, "PW6B95-D3(BJ)": 155.6, "PBE0-D3(BJ)": 151.0, "r²SCAN-D4": 131.8}, {"note": "Its own record has doubts.", "ωB97M-V": 46.3, "PW6B95-D3(BJ)": 51.0, "PBE0-D3(BJ)": 37.7, "r²SCAN-D4": 21.4}, {"note": "Its own record has doubts.", "ωB97M-V": -28.1, "PW6B95-D3(BJ)": -20.0, "PBE0-D3(BJ)": -28.1, "r²SCAN-D4": -40.4}, {"note": "Its own record has doubts.", "ωB97M-V": 61.0, "PW6B95-D3(BJ)": 66.9, "PBE0-D3(BJ)": 60.3, "r²SCAN-D4": 50.2}, {"note": "Its own record has doubts.", "ωB97M-V": -27.0, "PW6B95-D3(BJ)": -17.0, "PBE0-D3(BJ)": -28.3, "r²SCAN-D4": -39.2}, {"note": "Its own record has doubts.", "ωB97M-V": 26.1, "PW6B95-D3(BJ)": 33.1, "PBE0-D3(BJ)": 15.6, "r²SCAN-D4": -1.3}, {"note": "Its own record has doubts.", "ωB97M-V": -29.2, "PW6B95-D3(BJ)": -18.5, "PBE0-D3(BJ)": -29.9, "r²SCAN-D4": -39.0}]}, {"quantity": "the enthalpy of the fastest path's highest saddle over the free reactants at 298 K, in kJ/mol", "methods_and_checks": ["Single points in def2-TZVPD in PySCF, on ωB97X-D3(BJ) structures (or in a few cases ωB97X-V's) that the learned potential OrbMol-v2 proposed, with harmonic thermal terms. Each is one reaction of free molecules in the gas, which was listed by rule, and the pair may react faster in another way. Against measurements on small molecules, ωB97M-V missed three of our five marks. Its reaction enthalpies are off by 7 kJ/mol on average (8%) in 27 cases with no transition metal, which passed, and by 20 (24%) in 14 with one, which missed. Its 16 rates of abstraction are off threefold on average, which passed. Its 12 other rates are off twentyfold, and their changes between like cases by 106%, which missed. The worst are its only two of transition metals: Ti(NMe2)4 with NH3 is ten million times too slow, for no known reason, and Fe(CO)4 with H2, which changes spin, 20,000 times too fast. Its 20 activation energies are off by 7 kJ/mol (42%), which missed. In that order CCSD(T), which lacks that Ti case, is off by 6%, 16%, elevenfold, eightfold and 21%. Four more cases have no calculated rate. Nearly all the rates are of silanes and germanes, and none is of Mo, W, Ru, Rh or Ir, nor of an exchange between centres, a silylation, an addition to an oxo or a transfer of O."], "members": [{"member": "Ni(CO)3 + CH3CH2I → Ni(C2H5)I(CO)3", "note": "Its own record has doubts.", "ωB97M-V": 100.5, "PW6B95-D3(BJ)": 92.5, "PBE0-D3(BJ)": 90.9, "r²SCAN-D4": 67.7}, {"member": "Ni(CO)3 + CH3OH → NiH(CH3O)(CO)3", "note": "Its own record has doubts.", "ωB97M-V": 171.2, "PW6B95-D3(BJ)": 180.8, "PBE0-D3(BJ)": 176.4, "r²SCAN-D4": 145.4}, {"member": "Ni(CO)3 + CH4 → NiH(CH3)(CO)3", "note": "Its own record has doubts.", "ωB97M-V": 224.4, "PW6B95-D3(BJ)": 226.7, "PBE0-D3(BJ)": 212.1, "r²SCAN-D4": 197.8}, {"member": "Ni(CO)3 + GeH4 → NiH(GeH3)(CO)3", "note": "Its own record has doubts.", "ωB97M-V": 105.1, "PW6B95-D3(BJ)": 101.5, "PBE0-D3(BJ)": 86.2, "r²SCAN-D4": 69.1}, {"member": "Ni(CO)3 + H2 → NiH2(CO)3", "note": "Its own record has doubts.", "ωB97M-V": 153.5, "PW6B95-D3(BJ)": 158.5, "PBE0-D3(BJ)": 141.7, "r²SCAN-D4": 130.4}, {"member": "Ni(CO)3 + H2S → NiH(SH)(CO)3", "note": "Its own record has doubts.", "ωB97M-V": 96.0, "PW6B95-D3(BJ)": 97.5, "PBE0-D3(BJ)": 88.6, "r²SCAN-D4": 83.3}, {"member": "Ni(CO)3 + HF → NiHF(CO)3", "note": "Its own record has doubts.", "ωB97M-V": 152.4, "PW6B95-D3(BJ)": 162.4, "PBE0-D3(BJ)": 162.1, "r²SCAN-D4": 133.5}, {"member": "Ni(CO)3 + HI → NiHI(CO)3", "note": "Its own record has doubts.", "ωB97M-V": 8.9, "PW6B95-D3(BJ)": 10.6, "PBE0-D3(BJ)": 4.6, "r²SCAN-D4": 7.6}, {"member": "Ni(CO)3 + PH3 → NiH(PH2)(CO)3", "note": "Its own record has doubts.", "ωB97M-V": 117.4, "PW6B95-D3(BJ)": 113.6, "PBE0-D3(BJ)": 98.8, "r²SCAN-D4": 91.4}, {"member": "Ni(CO)3 + Si2H6 → Ni(SiH3)2(CO)3", "note": "Its own record has doubts.", "ωB97M-V": 12.6, "PW6B95-D3(BJ)": 9.1, "PBE0-D3(BJ)": 6.2, "r²SCAN-D4": 0.5}, {"member": "Ni(CO)3 + SiH2Cl2 → Ni(SiH2Cl)Cl(CO)3", "note": "Its own record has doubts.", "ωB97M-V": 103.6, "PW6B95-D3(BJ)": 104.7, "PBE0-D3(BJ)": 97.9, "r²SCAN-D4": 92.5}], "agreement": {"margin": 4.0, "all methods": {"on_each_member's_sign": {"agree": 10, "disagree": 0, "too_close_to_tell": 1}, "on_each_pair's_order": {"agree": 47, "disagree": 3, "too_close_to_tell": 5}}, "PW6B95-D3(BJ) against ωB97M-V": {"on_each_member's_sign": {"agree": 11, "disagree": 0}, "on_each_pair's_order": {"agree": 49, "disagree": 1, "too_close_to_tell": 5}, "mean_difference": 1.12, "mean_absolute_difference_as_percent_of_the_mean_size": 4.0, "mean_absolute_difference_in_changes_between_members_as_percent_of_their_mean_size": 9.1}, "PBE0-D3(BJ) against ωB97M-V": {"on_each_member's_sign": {"agree": 11, "disagree": 0}, "on_each_pair's_order": {"agree": 47, "disagree": 1, "too_close_to_tell": 7}, "mean_difference": -7.28, "mean_absolute_difference_as_percent_of_the_mean_size": 8.8, "mean_absolute_difference_in_changes_between_members_as_percent_of_their_mean_size": 13.9}, "r²SCAN-D4 against ωB97M-V": {"on_each_member's_sign": {"agree": 10, "disagree": 0, "too_close_to_tell": 1}, "on_each_pair's_order": {"agree": 47, "disagree": 2, "too_close_to_tell": 6}, "mean_difference": -20.6, "mean_absolute_difference_as_percent_of_the_mean_size": 18.2, "mean_absolute_difference_in_changes_between_members_as_percent_of_their_mean_size": 16.8}}}]}